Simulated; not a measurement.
{"title": "C dissolved in IrSi, between its sites and at its vacancies", "series": ["C in silicides, at vacancies", "C in silicides, between the sites", "Light impurities in IrSi, at Ir vacancies", "Light impurities in IrSi, at Si vacancies", "Light impurities in IrSi, between the sites"], "method": "Plane-wave PAW DFT in VASP 6.6.1, in a neutral periodic cell of the ideal crystal, of fixed size, with no spin–orbit coupling. The supercells have no spin, though PBEsol tested the guest's main structures for a moment. The learned potentials PET-OMat-S 1.0 and PET-MAD-S 1.6 proposed structures and shaped the optimiser's steps, and give none of the values. r²SCAN relaxed them with quicker settings: a coarse 2×2×2 k-mesh, a smearing of 0.2 eV, a cutoff of 400 eV, and softer PAW datasets, some with fewer semicore shells. Those also gave the guest's force constants, by central differences with the host held still. Its final energies are single points at 500 eV, with the recommended or harder datasets, on a 5×5×5 mesh in the coarse mesh's density (Harris's energy), extrapolated from a smearing of 0.1 eV to none. For those each structure was given any symmetry that it had within 0.1 Å, and stretched to those datasets' lattice, which was relaxed at 800 eV. r²SCAN+rVV10, PBEsol and RPBE gave single points at those structures on the coarse mesh, stretched to each one's own lattice (for r²SCAN+rVV10 only to first order, by the pressure), and take r²SCAN's correction for the mesh and its force constants. Each relaxed its own gases and elements.", "search": "Each potential relaxed the guest from starts all over the crystal and within 2.8 Å of each vacancy, and shook the lowest forms. Forms with a neighbour of another element in the vacancy, and the guest at that neighbour's site, were also sought. r²SCAN screened the unlike low ones by single points, and relaxed the likeliest. A lower form can be missed, and the guest meets no other defect or guest. Twenty random cases were searched again, harder and from another seed but with the same potentials. They gave no lower interstitial, and one trap that was 0.04 eV lower. ", "definitions": "A solution energy is that of putting one guest atom in the crystal, in the lowest form found, and is positive where that costs energy. It's static unless it has the zero-point energies, of the guest and the gas alone. At a vacancy the guest may take the empty site or lie beside it, and the removed atom joins its own pure element (face-centred cubic Ir; diamond-cubic Si), so those energies are lower in a crystal that is poor in that element, and the sites are not for one equilibrium. A binding energy is that gained when an interstitial guest meets a vacancy that is already there. A solubility is the guests per host atom in equilibrium with 1 bar of each named gas, for an ideal gas and guests that don't meet. Above about −2 it only says how far the guest's activity must fall for the solution to be dilute, and any compound that the guest forms with the host would cap it. Values at a temperature count the guest's own harmonic vibrations and its equivalent places, but not the host's vibrations, expansion, melting or changes of phase, which can be worth a decade or two. A relaxation volume is the defect's swelling of the crystal at a fixed shape: the rise in the cell's pressure times its volume, over the bulk modulus for an even scaling of the perfect crystal. A free crystal's can differ much where the crystal is anisotropic or its atoms shift under pressure, and a small one even in sign. The strain energy is roughly what the even swelling would release, and hasn't been taken off.", "known_errors": "We found no sound measurement for this sort of guest and host, so these values are unchecked. In tests, a still finer mesh moved solution and binding energies by up to 0.07 eV (6%) in eight cases, harder datasets at 600 eV by up to 0.04 eV (1%) in six, and a self-consistent density moved five solution energies by up to 0.03 eV (1%). Seventeen metals' vacancies were within 3% of a second program's. The fine mesh's own correction can be 0.6 eV (20 to 60%), so the other methods, which borrow it, aren't wholly independent. The cell's size wasn't tested. Relaxation volumes come from the coarse mesh, and were up to 12% off for five interstitials, and probably about 20% for copper's vacancy, though one doubtful test gave 50%.", "host": {"name": "IrSi", "structure": "MnP type", "space_group": "Pnma (62)", "r²SCAN lattice constants, Å": [5.548, 3.262, 6.273], "r²SCAN bulk modulus, under a uniform stretch with no relaxation, GPa": 263, "supercell": "96 sites, about 12 Å or more from their images", "formation energy, eV per atom": {"r²SCAN": -0.74, "r²SCAN+rVV10": -0.74, "PBEsol": -0.74, "RPBE": -0.68}, "r²SCAN mean Bader charges, e": {"Ir": -1.24, "Si": 1.24}}, "forms": {"as an interstitial": {"solution energy, eV": {"from diamond": {"static": {"r²SCAN": 2.52, "r²SCAN+rVV10": 2.57, "PBEsol": 2.59, "RPBE": 2.35}}, "from CH₄, leaving H₂": {"static": {"r²SCAN": 3.87, "r²SCAN+rVV10": 3.79, "PBEsol": 3.88, "RPBE": 3.8}, "with zero-point energies": {"r²SCAN": 3.31, "r²SCAN+rVV10": 3.23, "PBEsol": 3.34, "RPBE": 3.26}}}, "agreement": "r²SCAN, r²SCAN+rVV10, PBEsol and RPBE put the static solution energy from diamond from 2.35 to 2.59 eV, a spread of 10% of r²SCAN's value.", "log₁₀ of the solubility in this form": {"under CH₄ and H₂": {"100 °C": {"r²SCAN": -41.9, "r²SCAN+rVV10": -40.9, "PBEsol": -42.3, "RPBE": -41.3}, "400 °C": {"r²SCAN": -21.0, "r²SCAN+rVV10": -20.4, "PBEsol": -21.2, "RPBE": -20.7}, "800 °C": {"r²SCAN": -11.1, "r²SCAN+rVV10": -10.7, "PBEsol": -11.2, "RPBE": -10.9}}}, "r²SCAN's lowest form": {"form": "The guest lies 1.61 Å from the nearest site, which is one of Si.", "guest's nearest atoms' distances, Å": {"Ir": [1.94, 1.94, 2.05], "Si": [1.95, 2.32]}, "guest's Bader charge, e": -1.03, "guest's Bader volume, Å³": 9.2, "quanta of the guest's vibrations, meV": [47, 68, 103], "relaxation volume, Å³": 9.2, "strain energy of the fixed cell, eV": 0.05, "atoms around the guest (x y z from it, Å)": "Ir 0.19 -1.86 -0.55; Ir 0.19 1.86 -0.55; Si -1.93 0.00 0.27; Ir 0.14 0.00 2.04; Si 1.24 0.00 -1.96; Si 2.02 -1.71 1.20; Si 2.02 1.71 1.20; Ir -2.58 1.80 -1.10; Ir -2.58 -1.80 -1.10; Si -0.83 1.69 -2.83; Si -0.83 -1.69 -2.83"}}, "at the Ir vacancy": {"lone vacancy's formation energy, eV": {"r²SCAN": 1.85, "r²SCAN+rVV10": 1.92, "PBEsol": 1.81, "RPBE": 1.68}, "solution energy, with the making of the vacancy, eV": {"from diamond": {"static": {"r²SCAN": 3.86, "r²SCAN+rVV10": 3.93, "PBEsol": 3.86, "RPBE": 3.58}}, "from CH₄, leaving H₂": {"static": {"r²SCAN": 5.2, "r²SCAN+rVV10": 5.15, "PBEsol": 5.15, "RPBE": 5.03}, "with zero-point energies": {"r²SCAN": 4.65, "r²SCAN+rVV10": 4.59, "PBEsol": 4.61, "RPBE": 4.5}}}, "binding energy, eV": {"static": {"r²SCAN": 0.52, "r²SCAN+rVV10": 0.56, "PBEsol": 0.54, "RPBE": 0.46}, "with zero-point energies": {"r²SCAN": 0.51, "r²SCAN+rVV10": 0.55, "PBEsol": 0.53, "RPBE": 0.45}}, "agreement": "r²SCAN, r²SCAN+rVV10, PBEsol and RPBE put the static binding energy from 0.46 to 0.56 eV, a spread of 19% of r²SCAN's value.", "log₁₀ of the vacancies per host atom that would trap half of the guests": {"100 °C": {"r²SCAN": -7.1, "r²SCAN+rVV10": -7.7, "PBEsol": -7.4, "RPBE": -6.3}, "400 °C": {"r²SCAN": -4.0, "r²SCAN+rVV10": -4.4, "PBEsol": -4.2, "RPBE": -3.6}, "800 °C": {"r²SCAN": -2.6, "r²SCAN+rVV10": -2.8, "PBEsol": -2.7, "RPBE": -2.3}}, "in r²SCAN": {"form": "The guest lies 1.07 Å from the nearest site, which is one of Ir. Site with no atom of its own within 0.7 Å: Ir (1.1 Å from the guest).", "guest's nearest atoms' distances, Å": {"Si": [1.88, 1.88, 1.97], "Ir": [2.07]}, "guest's Bader charge, e": -2.12, "guest's Bader volume, Å³": 14.3, "quanta of the guest's vibrations, meV": [68, 74, 90], "relaxation volume, Å³": 1.0, "strain energy of the fixed cell, eV": 0.0, "atoms around the guest (x y z from it, Å)": "Si 0.00 1.63 0.93; Si 0.00 -1.63 0.93; Si -0.46 0.00 -1.91; Ir -2.05 0.00 0.23; Si 2.16 0.00 1.88; Si 2.71 1.65 -1.24; Si 2.71 -1.65 -1.24; Ir 0.99 -3.35 -0.44"}}, "at the Si vacancy": {"lone vacancy's formation energy, eV": {"r²SCAN": 3.52, "r²SCAN+rVV10": 3.64, "PBEsol": 3.63, "RPBE": 3.22}, "solution energy, with the making of the vacancy, eV": {"from diamond": {"static": {"r²SCAN": 4.18, "r²SCAN+rVV10": 4.23, "PBEsol": 4.18, "RPBE": 3.89}}, "from CH₄, leaving H₂": {"static": {"r²SCAN": 5.52, "r²SCAN+rVV10": 5.45, "PBEsol": 5.47, "RPBE": 5.34}, "with zero-point energies": {"r²SCAN": 4.95, "r²SCAN+rVV10": 4.87, "PBEsol": 4.91, "RPBE": 4.78}}}, "binding energy, eV": {"static": {"r²SCAN": 1.86, "r²SCAN+rVV10": 1.98, "PBEsol": 2.04, "RPBE": 1.68}, "with zero-point energies": {"r²SCAN": 1.88, "r²SCAN+rVV10": 2.0, "PBEsol": 2.06, "RPBE": 1.7}}, "agreement": "r²SCAN, r²SCAN+rVV10, PBEsol and RPBE put the static binding energy from 1.68 to 2.04 eV, a spread of 19% of r²SCAN's value.", "log₁₀ of the vacancies per host atom that would trap half of the guests": {"100 °C": {"r²SCAN": -26.0, "r²SCAN+rVV10": -27.7, "PBEsol": -28.5, "RPBE": -23.6}, "400 °C": {"r²SCAN": -14.8, "r²SCAN+rVV10": -15.7, "PBEsol": -16.1, "RPBE": -13.4}, "800 °C": {"r²SCAN": -9.5, "r²SCAN+rVV10": -10.1, "PBEsol": -10.4, "RPBE": -8.7}}, "in r²SCAN": {"form": "The guest lies 0.85 Å from the nearest site, which is one of Si. Site with no atom of its own within 0.7 Å: Si (0.8 Å from the guest).", "guest's nearest atoms' distances, Å": {"Ir": [2.06, 2.07, 2.1, 2.11]}, "guest's Bader charge, e": -0.46, "guest's Bader volume, Å³": 8.8, "quanta of the guest's vibrations, meV": [44, 60, 79], "relaxation volume, Å³": -2.8, "strain energy of the fixed cell, eV": 0.0, "atoms around the guest (x y z from it, Å)": "Ir 1.03 -1.70 0.52; Ir 0.88 1.80 0.53; Ir -1.59 -1.05 0.89; Ir 0.96 0.06 -1.88; Si 2.00 0.08 1.94; Ir -1.87 1.83 1.18; Si 0.00 -1.54 2.77; Si -0.84 -3.12 -0.27; Ir -1.79 0.13 -2.73; Si -2.75 -1.42 -1.17; Si -0.02 1.74 2.83; Si -2.78 1.63 -1.09; Si 2.80 -1.58 -1.17; Si 2.74 1.73 -1.15; Si -0.80 3.33 -0.39"}}}, "run_times": ["a perfect crystal, relaxed in r²SCAN in VASP, 5 runs (1 to 8 atoms): 68 to 867 s each on 32 vCPUs (AMD EPYC, Intel Xeon).", "a perfect crystal, relaxed in PBEsol in VASP, 4 runs (1 to 8 atoms): 35 to 683 s each on 32 vCPUs (AMD EPYC).", "a perfect crystal, relaxed in RPBE in VASP, 4 runs (1 to 8 atoms): 33 to 605 s each on 32 vCPUs (AMD EPYC, Intel Xeon).", "a perfect crystal, relaxed in r²SCAN+rVV10 in VASP, 4 runs (1 to 8 atoms): 68 to 1,125 s each on 32 vCPUs (AMD EPYC).", "a reference gas, relaxed in r²SCAN in VASP, with its vibrations, 2 runs (2 to 5 atoms): 197 to 443 s each on 16 vCPUs (AMD EPYC).", "a reference gas, relaxed in PBEsol in VASP, with its vibrations, 2 runs (2 to 5 atoms): 195 to 223 s each on 16 vCPUs (AMD EPYC).", "a reference gas, relaxed in RPBE in VASP, with its vibrations, 2 runs (2 to 5 atoms): 90 to 269 s each on 16 vCPUs (AMD EPYC, Intel Xeon).", "a reference gas, relaxed in r²SCAN+rVV10 in VASP, with its vibrations, 2 runs (2 to 5 atoms): 550 to 2,214 s each on 16 vCPUs (AMD EPYC).", "single points in r²SCAN and r²SCAN+rVV10 in VASP, with Bader charges by critic2, and r²SCAN's levels on the fine mesh, 10 runs (95 to 97 atoms): 1,524 to 4,737 s each on 32 vCPUs (AMD EPYC, Intel Xeon).", "a PBEsol single point in VASP, on the coarse mesh, 10 runs (95 to 97 atoms): 365 to 516 s each on 16 vCPUs (AMD EPYC, Intel Xeon).", "a RPBE single point in VASP, on the coarse mesh, 10 runs (95 to 97 atoms): 350 to 576 s each on 16 vCPUs (AMD EPYC, Intel Xeon).", "a search for forms and paths with the learned potential PET-OMat-S 1.0, which only proposes structures (97 atoms): 984 s on 8 vCPUs (AMD EPYC).", "a search for forms and paths with the learned potential PET-MAD-S 1.6, which only proposes structures (97 atoms): 2,529 s on 8 vCPUs (AMD EPYC).", "the choice of the next runs, with any further paths from the learned potential PET-OMat-S 1.0, 4 runs: 2 s each on 4 vCPUs (AMD EPYC).", "a r²SCAN single point in VASP, to screen a proposed structure, 56 runs (95 to 97 atoms): 313 to 833 s each on 16 vCPUs (AMD EPYC, Intel Xeon).", "a r²SCAN relaxation in VASP, with the guest's force constants, 7 runs (96 to 97 atoms): 1,258 to 2,601 s each on 32 vCPUs (AMD EPYC, Intel Xeon).", "a r²SCAN search for a saddle in VASP, with the guest's force constants and a descent to its ends, 4 runs (97 atoms): 3,423 to 9,750 s each on 32 vCPUs (AMD EPYC).", "PBEsol single points in VASP, with and without spin, 4 runs (96 to 97 atoms): 1,055 to 1,537 s each on 16 vCPUs (AMD EPYC, Intel Xeon).", "a search for single sites' forms with the learned potential PET-MAD-S 1.6, which only proposes structures, 2 runs (95 atoms): 668 to 902 s each on 4 vCPUs (AMD EPYC).", "a search for single sites' forms with the learned potential PET-OMat-S 1.0, which only proposes structures, 2 runs (95 atoms): 677 to 725 s each on 4 vCPUs (AMD EPYC).", "a r²SCAN relaxation in VASP, 2 runs (95 atoms): 833 to 887 s each on 32 vCPUs (AMD EPYC, Intel Xeon).", "a search for the guest's forms at a vacancy with the learned potential PET-OMat-S 1.0, which only proposes structures, 4 runs (96 atoms): 106 to 308 s each on 8 vCPUs (AMD EPYC, Intel Xeon).", "a search for the guest's forms at a vacancy with the learned potential PET-MAD-S 1.6, which only proposes structures, 2 runs (96 atoms): 132 to 268 s each on 8 vCPUs (AMD EPYC, Intel Xeon)."]}